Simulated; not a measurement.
{"material": "Pnma Ni₂Si(101) on Immm CsO(010)", "family": "metals on semiconductors and insulators", "design": {"substrate": "CsO", "film": "Ni2Si", "fit": 1}, "method": "One abrupt interface between two stoichiometric slabs in vacuum, at 0 K, with the film strained to the substrate. Indices are on the axes of each space group's standard setting. Each crystal was relaxed beforehand in r²SCAN+rVV10 in VASP. The learned potential PET-MAD ranked its faces and endings, and with D3 chose the arrangement, and but for magnetic metals and some other magnets set the film's thinning and inner displacements and each slab's far face, which DFT holds as they are. r²SCAN+rVV10 in our DFT code (PAW, 480 eV, dipole correction) relaxed up to 6 Å on each side of the interface, and the same atoms of each slab alone, for up to three pairs of endings. The values are those of the pair with the highest work of separation less the cost of its two cuts, which is the potential's less what the bare slabs gain in DFT. Band edges are those of the unstrained bulk crystals in HSE06, plus any spin–orbit shift from r²SCAN in VASP, lined up by the atoms' potentials in each slab's middle, and followed to the interface along any field there.", "check_against_measurements": {"summary": "The barriers were compared with published measurements on 249 pairs, whatever face was measured and with a pair's two barriers related by its measured gap, and were 0.45 eV off for electrons and 0.53 for holes (root mean square), with the largest misses on wide gaps. Their differences between two substrates under one metal beat predicting none, though for electrons only narrowly without the gaps of over 5 eV, but those between two metals on one substrate didn't: they were 0.44 eV off against 0.38, though 70% of those measured at 0.2 eV or more had the right sign. The works were compared with those of 62 pairs, mostly from liquid drops on ceramics or glass and then raised by 28% (the median by which the solid metals' calculated surface energies exceed their liquids' measured surface tensions), and were 0.76 J/m² too high on average, most of all on nitrides, SiC and diamond, and their differences were worse than predicting none (1.04 against 0.54 J/m²). The dipole is unchecked. Where two metals' barriers were calculated to differ by 0.65 eV or more, the measured difference was typically a third of that, so a ranking of metals is the calculation's, and may not hold in real contacts. The 25 electron barriers that were calculated at 0.6 eV or less, with 1.5 eV or more for holes, were 0.5 eV too low on average. About a fifth of the library was added after this comparison: most of its magnets, ordered alloys and semimetals, every crystal of over 24 atoms, and those with Pr, Nd or a noble gas. Eleven electron barriers with those metals, seven of them Cr's, were then 0.77 eV off, or 0.43 without Cr on BN, which was 2.2 eV too low. Three more were stopped unfinished.", "properties": {"electron barrier": {"bar": "missed, with an error in a change of substrate of 0.63 eV, against a bar of 0.40 and 1.31 for predicting no change", "least_change_taken_as_resolved": "0.65 eV"}, "hole barrier": {"bar": "missed, with an error in a change of substrate of 0.80 eV, against a bar of 0.40 and 1.71 for predicting no change", "least_change_taken_as_resolved": "0.8 eV"}}, "failed": {"a barrier's change between two metals on one substrate": "an error of 0.44 eV, against a bar of 0.40 and 0.38 for predicting no change", "work of separation": "an error in a change of 1.04 J/m², against a bar of 0.45 and 0.54 for predicting no change"}}, "known_limit": "Against measurements of liquid metals on crystals with a gap, this method's works of separation did worse than predicting no change. They are those of ideal, clean faces, and can be many times the measured ones, above all on diamond, SiC and nitrides. Our DFT code often warns that a k-mesh, which is shifted off Γ, lacks the crystal's symmetry. For 107 bulk crystals with that warning, the HSE06 gaps were within 0.1 eV of VASP's. Its effect on the slabs is untested.", "warnings": ["Nothing tests how far the two crystals would react in time, or whether this interface could be grown. Other faces, endings or oxygen contents can give very different values."], "caution": "Some of these results are doubtful; see the notes after them.", "substrate": {"formula": "CsO", "space_group": "Immm", "lattice_lengths_A": [4.281, 6.384, 7.485], "face": "(010)", "cells_in_the_ending": 1, "outer_planes_before_relaxing": "O, Cs₂ at 0.8 Å, O at 1.5 Å", "on_the_relaxed_bare_face": "each element's outermost atom lies at a depth of 0.0 Å for O and 0.6 Å for Cs", "hse06_gap_eV": 3.23, "r2scan_rvv10_gap_without_spin_orbit_coupling_eV": 2.08, "spin_orbit_coupling_included": true, "bare_ionisation_energy_eV": 3.23, "bare_electron_affinity_eV": -0.0}, "film": {"formula": "Ni2Si", "space_group": "Pnma", "lattice_lengths_A": [4.913, 3.698, 6.996], "face": "(101)", "cells_in_the_ending": 1, "outer_planes_before_relaxing": "NiSi, Ni₂Si at 0.7 Å, Ni at 1.2 Å, NiSi at 2.2 Å", "on_the_relaxed_bare_face": "each element's outermost atom lies at a depth of 0.0 Å for Si and 0.2 Å for Ni", "note": "The lattice lengths are the unstrained crystal's, and the bare levels the strained film's.", "bare_work_function_eV": 5.0}, "fit": "2 cells of Ni₂Si(101) on 2 of CsO(010), with [010] along [001], in 64.1 Å² and 120 atoms; the film is strained by +1.2% and +0.1% in the plane and −0.8% along its normal", "values": {"electron_barrier_eV": 2.52, "hole_barrier_eV": 0.71, "work_of_separation_J_per_m2": 1.29, "shortest_distance_across_A": 1.63, "interface_dipole_eV": 2.48}, "standard_errors": {"work_of_separation_J_per_m2": 0.01, "electron_barrier_eV": 0.2, "hole_barrier_eV": 0.2, "interface_dipole_eV": 0.2, "shortest_distance_across_A": 0.01}, "definitions": {"electron_barrier_eV": "The substrate's conduction edge less the Fermi level.", "hole_barrier_eV": "The Fermi level less the substrate's valence edge.", "work_of_separation_J_per_m2": "The energy to part the interface into two relaxed slabs, with the film still strained.", "shortest_distance_across_A": "The shortest distance between an atom of the substrate and one of the film.", "interface_dipole_eV": "How far joining raises the film's levels against the substrate's, from where a common vacuum level puts them.", "standard_errors": "Rough allowances for tied endings, a field in a slab, charge in r²SCAN's bands or a semimetal's gap on the k-mesh. They aren't statistical, and leave out the method's own error."}, "search": ["the learned potential PET-MAD, with D3's dispersion, relaxed 30 placings of 3 pairs of endings, and has a work of separation of 1.42 J/m² for this one", "CsO ends, before relaxing and in one cell of its face, in O, Cs₂ at 0.8 Å, O at 1.5 Å", "Ni₂Si ends, before relaxing and in one cell of its face, in NiSi, Ni₂Si at 0.7 Å, Ni at 1.2 Å, NiSi at 2.2 Å"], "other_endings": ["in the same DFT with Ni₂Si ending in NiSi, Ni₂ at 0.5 Å, NiSi at 1.0 Å, NiSi at 2.1 Å, which ranks 0.01 J/m² behind: electron barrier 2.49 eV, hole barrier 0.74 eV, dipole +2.47 eV and work of separation 1.27 J/m², with a bare work function of 4.96 eV for Ni₂Si and Si–O nearest across (its joined cell's furthest atom, of O, moved 1.57 Å; less sure, for charge in r²SCAN's own bands, a rearranged joined cell and the start of a reaction or of mixing)", "in the same DFT with Ni₂Si ending in Ni₂Si, NiSi at 0.8 Å, NiSi at 1.8 Å, Ni₂Si at 2.4 Å, which ranks 0.33 J/m² behind: electron barrier 2.48 eV, hole barrier 0.75 eV, dipole +2.24 eV and work of separation 1.14 J/m², with a bare work function of 4.71 eV for Ni₂Si and Si–O nearest across (its joined cell's furthest atom, of O, moved 1.68 Å; less sure, for charge in r²SCAN's own bands, a rearranged joined cell and the start of a reaction or of mixing)", "another pair of endings ties with the first, in this ranking or in the potential's alone, so its values could have come first"], "bonding": "shortest distance across 1.63 Å (Si–O, the film's atom first); contacts within 1.17 times their covalent radii and 0.7 Å of both atoms' shortest: Si–O 1.6 per nm² at 1.63 Å, Ni–O 4.7 per nm² at 1.95–2.07 Å, Ni–Cs 6.2 per nm² at 3.45–4.21 Å, Si–Cs 4.7 per nm² at 3.62–3.96 Å", "structure": {"cell_A": [[0.0, 7.485, 0.0], [-8.561, 0.0, 0.0], [0.0, 0.0, 44.8]], "symbols": "O Cs Cs O O Cs Cs O O Cs Cs O O Cs Cs O O Cs Cs O O Cs Cs O O Cs Cs O O Cs Cs O O Cs Cs O O Cs Cs O O Cs Cs O O Cs Cs O Si Ni Ni Ni Si Ni Ni Si Ni Ni Ni Si Si Ni Ni Ni Si Ni Ni Si Ni Ni Ni Si Si Ni Ni Ni Si Ni Ni Si Ni Ni Ni Si Si Ni Ni Ni Si Ni Ni Si Ni Ni Ni Si Si Ni Ni Ni Si Ni Ni Si Ni Ni Ni Si Si Ni Ni Ni Si Ni Ni Si Ni Ni Ni Si", "substrate_atoms": 48, "positions_from_the_learned_potential_A": [[-4.28, 0.01, 7.15], [-2.15, 1.79, 7.7], [-2.14, 5.7, 7.69], [-4.28, 7.48, 8.66], [-2.14, 3.74, 10.19], [-4.28, 5.59, 10.96], [-4.28, 1.9, 10.97], [-2.14, 3.74, 11.7], [-4.28, 0.0, 13.38], [-2.14, 1.86, 14.13], [-2.14, 5.62, 14.13], [-4.28, 0.0, 14.89], [-2.14, 3.74, 16.57], [-4.28, 5.6, 17.33], [-4.28, 1.88, 17.33], [-2.14, 3.74, 18.08], [-4.43, 7.46, 19.69], [-2.22, 1.8, 20.55], [-2.16, 5.59, 20.5], [-4.37, 7.45, 21.18], [-2.84, 3.75, 22.54], [-3.96, 6.08, 23.79], [-4.7, 2.38, 24.05], [-2.05, 4.79, 25.52], [-0.0, 0.01, 7.15], [-6.43, 1.79, 7.7], [-6.42, 5.7, 7.69], [-0.0, 7.48, 8.66], [-6.42, 3.74, 10.19], [-0.0, 5.59, 10.96], [-8.56, 1.9, 10.97], [-6.42, 3.74, 11.7], [0.0, 0.0, 13.38], [-6.42, 1.86, 14.13], [-6.42, 5.62, 14.13], [0.0, 0.0, 14.89], [-6.42, 3.74, 16.57], [0.0, 5.6, 17.33], [0.0, 1.88, 17.33], [-6.42, 3.74, 18.08], [-8.43, 7.47, 19.75], [-6.42, 1.82, 20.57], [-6.38, 5.57, 20.65], [-8.5, 7.45, 21.24], [-6.43, 4.74, 24.28], [-8.56, 6.64, 23.93], [-0.6, 2.96, 23.91], [-6.44, 4.58, 25.73], [-5.41, 2.14, 37.65], [-7.04, 4.01, 37.37], [-3.12, 2.14, 37.07], [-1.1, 4.01, 37.09], [-8.4, 2.14, 37.05], [-4.78, 4.01, 36.54], [-6.51, 2.14, 35.63], [-2.75, 4.01, 35.59], [-1.43, 2.14, 35.27], [-8.14, 4.0, 35.16], [-4.08, 2.14, 34.81], [-5.83, 4.01, 34.5], [-8.23, 2.13, 33.81], [-1.43, 4.01, 33.53], [-5.93, 2.14, 33.14], [-4.0, 4.01, 33.11], [-2.66, 2.14, 32.95], [-7.59, 4.0, 32.64], [-0.68, 2.14, 31.76], [-5.62, 4.01, 31.44], [-4.26, 2.15, 31.28], [-2.36, 3.98, 31.23], [-6.85, 2.13, 30.85], [-0.04, 4.01, 30.57], [-2.48, 2.12, 29.84], [-4.26, 4.01, 29.51], [-0.16, 2.13, 29.26], [-6.81, 3.99, 29.13], [-5.53, 2.14, 28.78], [-1.84, 4.01, 28.73], [-3.52, 2.23, 27.76], [-8.47, 3.97, 27.55], [-7.19, 2.1, 27.29], [-5.18, 4.14, 27.14], [-1.22, 2.04, 27.1], [-2.91, 4.12, 26.73], [-5.41, 5.88, 37.65], [-7.04, 0.27, 37.37], [-3.12, 5.88, 37.07], [-1.1, 0.27, 37.09], [-8.4, 5.88, 37.05], [-4.78, 0.27, 36.54], [-6.51, 5.88, 35.63], [-2.75, 0.27, 35.59], [-1.43, 5.88, 35.27], [-8.14, 0.26, 35.16], [-4.08, 5.88, 34.81], [-5.83, 0.27, 34.5], [-8.23, 5.88, 33.81], [-1.43, 0.26, 33.53], [-5.93, 5.88, 33.14], [-4.0, 0.27, 33.11], [-2.66, 5.88, 32.95], [-7.59, 0.26, 32.64], [-0.68, 5.87, 31.75], [-5.61, 0.27, 31.44], [-4.26, 5.88, 31.24], [-2.34, 0.28, 31.25], [-6.85, 5.88, 30.84], [-0.04, 0.25, 30.58], [-2.37, 5.87, 29.94], [-4.2, 0.33, 29.57], [-0.08, 5.85, 29.15], [-6.84, 0.25, 29.1], [-5.57, 5.9, 28.79], [-1.75, 0.23, 28.78], [-3.49, 5.94, 27.98], [-8.4, 0.22, 27.39], [-7.13, 5.82, 27.1], [-5.16, 0.29, 27.31], [-1.23, 5.91, 26.98], [-2.88, 0.32, 26.79]], "relaxed_positions_A": [[-4.28, 0.01, 7.15], [-2.15, 1.79, 7.7], [-2.14, 5.7, 7.69], [-4.28, 7.48, 8.66], [-2.14, 3.74, 10.19], [-4.28, 5.59, 10.96], [-4.28, 1.9, 10.97], [-2.14, 3.74, 11.7], [-4.28, 0.0, 13.38], [-2.14, 1.86, 14.13], [-2.14, 5.62, 14.13], [-4.28, 0.0, 14.89], [-2.14, 3.74, 16.57], [-4.28, 5.6, 17.33], [-4.28, 1.88, 17.33], [-2.14, 3.74, 18.08], [-4.43, 7.48, 19.72], [-2.21, 1.8, 20.5], [-2.16, 5.59, 20.43], [-4.37, 7.44, 21.2], [-2.77, 3.73, 22.51], [-3.87, 6.08, 23.68], [-4.66, 2.4, 23.95], [-2.03, 4.73, 25.49], [-0.0, 0.01, 7.15], [-6.43, 1.79, 7.7], [-6.42, 5.7, 7.69], [-0.0, 7.48, 8.66], [-6.42, 3.74, 10.19], [-0.0, 5.59, 10.96], [-8.56, 1.9, 10.97], [-6.42, 3.74, 11.7], [0.0, 0.0, 13.38], [-6.42, 1.86, 14.13], [-6.42, 5.62, 14.13], [0.0, 0.0, 14.89], [-6.42, 3.74, 16.57], [0.0, 5.6, 17.33], [0.0, 1.88, 17.33], [-6.42, 3.74, 18.08], [-8.43, 7.48, 19.77], [-6.42, 1.82, 20.54], [-6.38, 5.57, 20.6], [-8.49, 7.43, 21.25], [-6.32, 4.81, 24.35], [-8.5, 6.61, 23.86], [-0.52, 2.95, 23.82], [-6.51, 4.5, 25.75], [-5.4, 2.14, 37.7], [-7.03, 4.02, 37.42], [-3.11, 2.14, 37.13], [-1.09, 4.02, 37.15], [-8.39, 2.15, 37.1], [-4.77, 4.02, 36.6], [-6.51, 2.14, 35.69], [-2.74, 4.02, 35.64], [-1.42, 2.15, 35.33], [-8.13, 4.01, 35.22], [-4.07, 2.15, 34.87], [-5.82, 4.02, 34.55], [-8.23, 2.14, 33.87], [-1.42, 4.01, 33.58], [-5.92, 2.14, 33.2], [-4.0, 4.02, 33.16], [-2.65, 2.14, 33.0], [-7.58, 4.01, 32.7], [-0.65, 2.15, 31.82], [-5.61, 4.02, 31.5], [-4.23, 2.16, 31.34], [-2.33, 3.99, 31.25], [-6.78, 2.12, 30.82], [-0.02, 4.02, 30.62], [-2.53, 2.14, 29.84], [-4.3, 4.01, 29.56], [-0.21, 2.16, 29.3], [-6.85, 4.0, 29.12], [-5.54, 2.15, 28.72], [-1.87, 4.03, 28.74], [-3.51, 2.24, 27.77], [-8.51, 3.97, 27.54], [-7.22, 2.13, 27.28], [-5.2, 4.13, 27.16], [-1.22, 2.05, 27.08], [-2.93, 4.15, 26.71], [-5.4, 5.89, 37.7], [-7.03, 0.27, 37.42], [-3.11, 5.89, 37.13], [-1.09, 0.28, 37.15], [-8.39, 5.89, 37.1], [-4.77, 0.27, 36.6], [-6.51, 5.89, 35.69], [-2.74, 0.27, 35.64], [-1.42, 5.89, 35.33], [-8.13, 0.27, 35.22], [-4.07, 5.89, 34.87], [-5.82, 0.27, 34.55], [-8.23, 5.88, 33.87], [-1.42, 0.27, 33.58], [-5.92, 5.89, 33.2], [-4.0, 0.27, 33.16], [-2.65, 5.89, 33.0], [-7.58, 0.27, 32.7], [-0.67, 5.88, 31.8], [-5.59, 0.27, 31.51], [-4.24, 5.89, 31.3], [-2.32, 0.3, 31.27], [-6.81, 5.9, 30.83], [-0.01, 0.27, 30.61], [-2.41, 5.89, 29.95], [-4.25, 0.34, 29.62], [-0.14, 5.86, 29.2], [-6.91, 0.27, 29.05], [-5.58, 5.91, 28.78], [-1.75, 0.25, 28.8], [-3.5, 5.94, 27.98], [-8.42, 0.23, 27.32], [-7.15, 5.8, 27.14], [-5.13, 0.29, 27.32], [-1.23, 5.93, 26.99], [-2.88, 0.31, 26.8]], "largest_force_eV_per_A": 0.044}, "notes_on_the_results": {"warnings": ["The Fermi level has reached r²SCAN's own valence band, whose carriers hold it back, so the barriers are less sure. The edges are read just behind the relaxed atoms.", "The joined cell has rearranged, moving an atom of O in CsO by 1.8 Å, and another search could end elsewhere.", "The crystals have begun to react or mix, and the values include that. These atoms have lost at least half of their shortest bonds to their own crystal, and are bonded to the other: 1 O of CsO (from O to Si)."]}, "run_times": ["structure search with the learned potential PET-MAD and D3 (120 atoms): 378 s on 16 vCPUs (AMD EPYC).", "r²SCAN+rVV10 potentials and edges of a bulk crystal in our DFT code (4 atoms): 12 s on 16 vCPUs (AMD EPYC).", "HSE06 band edges of a bulk crystal in our DFT code (4 atoms): 8 s on 16 vCPUs (AMD EPYC).", "r²SCAN+rVV10 relaxation of a slab in our DFT code, 7 runs (48 to 120 atoms): 37 to 297 s each on 16 vCPUs (AMD EPYC, Intel Xeon).", "r²SCAN+rVV10 single point of a slab in our DFT code, 7 runs (48 to 120 atoms): 41 to 271 s each on 16 vCPUs (AMD EPYC, Intel Xeon)."]}